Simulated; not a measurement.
{"formula": "Mg2In5", "space_group": "P4/mbm", "property": "Bader charges", "method": {"name": "r²SCAN, with Bader's analysis of the density", "program": "our DFT code", "known_error": "In our tests on over 100 crystals, our DFT code's and VASP's mean charges of an element differed by 0.01 e in the median, and by about 0.3 e at most, in perchlorates, where our DFT code's match a calculation with all the electrons."}, "notes": ["Sites are numbered by element in the order of the structure's list, and are given only where an element's atoms differ by 0.05 e or more.", "A Bader charge is not an oxidation state: in a salt it's usually smaller, and in an alloy it also counts how the atoms share the space.", "Our own script averages the atoms' charges, and gives any maximum of the density on a bond between two like atoms of a non-metal or metalloid to those atoms.", "Electrons between the atoms, as in an electride, count as an atom's unless the density has a maximum there."], "values": {"mean_charges_e": {"Mg": 1.49, "In": -0.6}, "charges_of_unlike_sites_e": {"In1": -0.8, "In2": -0.54}, "mean_basin_volumes_Å3": {"Mg": 7.4, "In": 31.2}}, "structure": {"cell": {"a": 10.381, "c": 3.173}, "sites": [["Mg", "4g", 0.1785, 0.6785, 0], ["In", "2c", 0, 0.5, 0.5], ["In", "8j", 0.065, 0.2038, 0.5]], "relaxed_in": "r²SCAN", "starting_structure": "a guess, made by putting other elements into another crystal's structure, and relaxing or resizing it with learned potentials"}, "ground_state": {"method": "r²SCAN", "program": "our DFT code", "energy_above_hull_meV_per_atom": 0, "magnetic_order": "none"}, "run_times": {"this_property": ["Our DFT code, r²SCAN single point with Bader charges (14 atoms, 256 k-points): 26 s on 4 vCPUs (AMD EPYC)."]}}